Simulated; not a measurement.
{"title": "A molecule breaks one of a surface atom's bonds (the etchant: HCl; the proton's relay: none; the surface: Ge(110), with one H on each top Ge atom; the site: 1; the bond: to *Ge (a back bond); the atom's end groups: Cl₃; the atom's bonds to the solid: 1; the earlier steps: 2 × HCl)", "sort": "a molecule breaks one of a surface atom's bonds", "series": [{"series": "A molecule breaks one of a surface atom's bonds (the proton's relay: none; the surface: Ge(110), with one H on each top Ge atom; the site: 1; the bond: to *Ge (a back bond); the atom's end groups: Cl₃; the atom's bonds to the solid: 1; the earlier steps: 2 × HCl)", "what_changes": "the etchant", "here": "HCl"}, {"series": "A molecule breaks one of a surface atom's bonds (the etchant: HCl; the proton's relay: none; the atom's end groups: Cl₃; the atom's bonds to the solid: 1; the earlier steps: 2 × HCl; the kind of bond: one to the solid)", "what_changes": "the surface and its site", "here": "Ge(110), with one H on each top Ge atom; site 1; (*Ge)GeCl₃; bond to *Ge (a back bond)"}, {"series": "A molecule breaks one of a surface atom's bonds (the etchant: HCl; the proton's relay: none; the surface: Ge(110), with one H on each top Ge atom; the site: 1; the atom's end groups at first: Cl; the kind of bond: one to the solid; the earlier steps' gas: HCl)", "what_changes": "the number of earlier steps on that atom, and where an atom has unlike bonds the one that breaks", "here": "2, (*Ge)GeCl₃, bond to *Ge (a back bond)"}, {"series": "A molecule breaks one of a surface atom's bonds (the etchant: HX; the proton's relay: none; the surface: Ge(110), with one H on each top Ge atom; the site: 1; the bond: to *Ge (a back bond); the atom's end groups: X₃; the atom's bonds to the solid: 1; the earlier steps: 2 × HX)", "what_changes": "the halogen X", "here": "Cl"}], "method": "The structures were to be converged with r²SCAN+rVV10 on a slab, in VASP 6.6.1, after any search for them with a learned potential.", "no_result": "The step wasn't searched, since the product of the earlier step (*Ge)(*GeH)GeCl₂ + HCl(g) → (*Ge)GeCl₃ + *GeH₂ rearranged as it relaxed. ", "run_times": ["r²SCAN+rVV10 relaxation in VASP, with the learned potential PET-MAD choosing the steps (84 atoms): 675 s on 16 vCPUs (AMD EPYC).", "r²SCAN+rVV10 single point in VASP, after a rough start in RPBE, 6 runs (84 to 88 atoms): 225 to 1,871 s each on 32 vCPUs (AMD EPYC, Intel Xeon).", "search for the lowest product with the learned potential PET-MAD and D3(BJ), 3 runs (86 to 88 atoms): 186 to 342 s each on 16 vCPUs (AMD EPYC).", "r²SCAN+rVV10 relaxation in VASP, with the learned potential PET-MAD choosing the steps, 5 runs (84 to 88 atoms): 445 to 2,472 s each on 32 vCPUs (AMD EPYC).", "r²SCAN+rVV10 relaxation of a molecule in VASP, with the learned potential PET-MAD choosing the steps (2 atoms): 57 s on 8 vCPUs (AMD EPYC).", "r²SCAN+rVV10 single point of a molecule in VASP, after a rough start in RPBE (2 atoms): 91 s on 8 vCPUs (AMD EPYC)."]}